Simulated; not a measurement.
{"material": "F-43m SiGe(110) on P2₁/c Sr₂B₂O₅(001)", "family": "junctions of semiconductors and insulators", "design": {"substrate": "Sr2B2O5", "film": "SiGe", "fit": 1}, "method": "One abrupt interface between two stoichiometric slabs in vacuum, at 0 K, with the film strained to the substrate. Indices are on the axes of each space group's standard setting. Each crystal was relaxed beforehand in r²SCAN+rVV10 in VASP. The learned potential PET-MAD ranked its faces and endings, and with D3 chose the arrangement, and but for magnetic metals and some other magnets set the film's thinning and inner displacements and each slab's far face, which DFT holds as they are. r²SCAN+rVV10 in our DFT code (PAW, 480 eV, dipole correction) relaxed up to 6 Å on each side of the interface, and the same atoms of each slab alone, for up to three pairs of endings. The values are those of the pair with the highest work of separation less the cost of its two cuts, which is the potential's less what the bare slabs gain in DFT. Band edges are those of the unstrained bulk crystals in HSE06, plus any spin–orbit shift from r²SCAN in VASP, lined up by the atoms' potentials in each slab's middle, and followed to the interface along any field there.", "check_against_measurements": {"summary": "The valence offsets were compared with published measurements on 103 pairs, whatever face was measured, and the conduction offsets on 40, many of them derived from measured gaps. They were 0.91 and 0.93 eV off (root mean square). Half of the valence offsets were within 0.38 eV, but 19 missed by over 1 eV, and the worst by 3.9 eV. Sorted afterwards, those with a face that is said to be made neutral by a partly filled plane, or with a warning of a field, did no better than predicting no change, and those with a gap of over 6 eV were about 1.2 eV off. The work and the dipole are unchecked. About a fifth of the library was added after this comparison: most of its magnets, ordered alloys and semimetals, every crystal of over 24 atoms, and those with Pr, Nd or a noble gas.", "properties": {"valence offset": {"bar": "missed, with a mean error in a change of 0.92 eV, against a bar of 0.35 and 1.76 for predicting no change", "least_change_taken_as_resolved": "0.95 eV"}, "conduction offset": {"bar": "missed, with a mean error in a change of 0.70 eV, against a bar of 0.35 and 1.42 for predicting no change", "least_change_taken_as_resolved": "0.95 eV"}}}, "known_limit": "Our DFT code often warns that a k-mesh, which is shifted off Γ, lacks the crystal's symmetry. For 107 bulk crystals with that warning, the HSE06 gaps were within 0.1 eV of VASP's. Its effect on the slabs is untested.", "warnings": ["Only those faces of Sr₂B₂O₅ that have small cells were tried, so it may have one of lower energy.", "Nothing tests how far the two crystals would react in time, or whether this interface could be grown. Other faces, endings or oxygen contents can give very different values."], "caution": "Some of these results are doubtful; see the notes after them.", "substrate": {"formula": "Sr2B2O5", "space_group": "P2_1/c", "lattice_lengths_A": [7.723, 5.335, 11.824], "face": "(001)", "cells_in_the_ending": 1, "outer_planes_before_relaxing": "SrO₂, SrO at 0.4 Å, B₂O at 1.0 Å, O₂ at 2.0 Å", "on_the_relaxed_bare_face": "each element's outermost atom lies at a depth of 0.0 Å for O, 0.3 Å for Sr and 0.9 Å for B", "hse06_gap_eV": 6.17, "r2scan_rvv10_gap_without_spin_orbit_coupling_eV": 4.93, "spin_orbit_coupling_included": true, "bare_ionisation_energy_eV": 6.19, "bare_electron_affinity_eV": 0.02}, "film": {"formula": "SiGe", "space_group": "F-43m", "lattice_lengths_A": [5.53, 5.53, 5.53], "face": "(110)", "cells_in_the_ending": 1, "outer_planes_before_relaxing": "SiGe, SiGe at 2.0 Å", "on_the_relaxed_bare_face": "each element's outermost atom lies at a depth of 0.0 Å for Ge and 0.8 Å for Si", "note": "The lattice lengths are the unstrained crystal's, and the bare levels the strained film's.", "hse06_gap_eV": 1.01, "r2scan_rvv10_gap_without_spin_orbit_coupling_eV": 0.72, "spin_orbit_coupling_included": true, "bare_ionisation_energy_eV": 5.16, "bare_electron_affinity_eV": 4.15}, "fit": "2 cells of SiGe(110) on 1 of Sr₂B₂O₅(001), with [001] along [010], in 41.2 Å² and 124 atoms; the film is strained by −1.3% and −3.5% in the plane and +1.9% along its normal", "values": {"valence_offset_eV": 5.22, "conduction_offset_eV": 0.06, "work_of_separation_J_per_m2": 1.16, "shortest_distance_across_A": 1.84, "interface_dipole_eV": 4.19, "alignment": "between types I and II, as the two conduction edges are nearly level"}, "standard_errors": {}, "definitions": {"valence_offset_eV": "The film's valence edge less the substrate's.", "conduction_offset_eV": "The film's conduction edge less the substrate's.", "work_of_separation_J_per_m2": "The energy to part the interface into two relaxed slabs, with the film still strained.", "shortest_distance_across_A": "The shortest distance between an atom of the substrate and one of the film.", "interface_dipole_eV": "How far joining raises the film's levels against the substrate's, from where a common vacuum level puts them."}, "search": ["the learned potential PET-MAD, with D3's dispersion, relaxed 32 placings, and has a work of separation of 1.30 J/m² for this one", "Sr₂B₂O₅ ends, before relaxing and in one cell of its face, in SrO₂, SrO at 0.4 Å, B₂O at 1.0 Å, O₂ at 2.0 Å", "SiGe ends, before relaxing and in one cell of its face, in SiGe, SiGe at 2.0 Å", "the far face of SiGe, away from the interface, is capped with hydrogen, which the count of atoms includes"], "other_endings": [], "bonding": "shortest distance across 1.84 Å (Si–O, the film's atom first); contacts within 1.17 times their covalent radii and 0.7 Å of both atoms' shortest: Si–O 4.9 per nm² at 1.84 Å, Ge–Sr 4.9 per nm² at 2.93–2.95 Å", "structure": {"cell_A": [[5.335, 0.0, 0.0], [0.0, 7.723, 0.0], [0.0, 0.0, 60.48]], "symbols": "O Sr O O Sr B B O O O O B B Sr O O Sr O O Sr O O Sr B B O O O O B B Sr O O Sr O O Sr O O Sr B B O O O O B B Sr O O Sr O O Sr O O Sr B B O O O O B B Sr O O Sr O Ge Si Ge Si Ge Si Ge Si Ge Si Ge Si Ge Si Ge Si Ge Si Ge Si Ge Si Ge Si H H Ge Si Ge Si Ge Si Ge Si Ge Si Ge Si Ge Si Ge Si Ge Si Ge Si Ge Si Ge Si H H", "substrate_atoms": 72, "positions_from_the_learned_potential_A": [[4.66, 6.99, 6.87], [3.1, 1.36, 7.14], [4.44, 3.32, 7.33], [1.51, 3.15, 7.16], [2.91, 5.23, 7.39], [0.36, 3.57, 7.72], [0.14, 7.44, 7.84], [1.49, 7.33, 7.96], [4.73, 0.46, 8.85], [0.6, 4.43, 8.87], [3.78, 5.24, 9.7], [5.13, 5.14, 9.82], [4.94, 1.27, 9.99], [2.41, 7.31, 10.42], [3.79, 1.73, 10.55], [0.82, 1.46, 10.56], [2.19, 3.53, 10.76], [0.54, 5.65, 10.85], [3.18, 7.28, 12.77], [4.85, 1.72, 12.87], [3.49, 3.8, 13.02], [1.13, 3.5, 13.1], [5.09, 5.65, 13.2], [2.3, 3.96, 13.64], [2.42, 0.1, 13.77], [1.07, 0.01, 13.91], [3.22, 0.87, 14.69], [2.12, 4.72, 14.82], [4.26, 5.58, 15.61], [2.92, 5.49, 15.75], [3.04, 1.63, 15.88], [0.24, 7.67, 16.31], [4.2, 2.08, 16.42], [1.85, 1.79, 16.49], [0.48, 3.87, 16.65], [2.16, 6.03, 16.74], [4.83, 7.64, 18.68], [3.15, 2.08, 18.77], [4.52, 4.15, 18.92], [1.54, 3.86, 19.0], [2.91, 6.0, 19.1], [0.37, 4.31, 19.54], [0.25, 0.46, 19.67], [1.6, 0.37, 19.81], [4.78, 1.22, 20.59], [0.55, 5.08, 20.72], [3.74, 5.93, 21.51], [5.09, 5.84, 21.65], [4.96, 1.99, 21.78], [2.43, 0.3, 22.22], [3.8, 2.44, 22.32], [0.82, 2.15, 22.4], [2.19, 4.23, 22.55], [0.51, 6.38, 22.64], [3.33, 0.52, 24.73], [4.9, 2.43, 24.64], [3.42, 4.46, 24.77], [1.08, 4.32, 25.2], [4.93, 6.35, 24.85], [2.33, 4.72, 25.5], [2.29, 0.86, 25.5], [1.01, 0.47, 25.35], [2.42, 1.73, 26.66], [2.4, 5.52, 26.7], [4.63, 6.09, 27.41], [3.33, 5.95, 27.68], [3.35, 2.11, 27.64], [0.82, 0.25, 27.97], [4.65, 2.23, 27.37], [2.66, 2.39, 28.83], [0.8, 4.06, 27.95], [2.63, 6.26, 28.85], [1.82, 2.45, 52.4], [0.48, 4.38, 52.41], [4.51, 0.51, 50.42], [3.14, 2.44, 50.42], [1.84, 2.44, 48.43], [0.48, 0.51, 48.43], [4.51, 0.51, 46.44], [3.15, 2.44, 46.44], [1.84, 2.44, 44.45], [0.48, 0.51, 44.45], [4.51, 0.51, 42.46], [3.15, 2.44, 42.46], [1.84, 2.44, 40.47], [0.48, 0.51, 40.47], [4.51, 0.51, 38.48], [3.15, 2.44, 38.48], [1.84, 2.44, 36.48], [0.48, 0.51, 36.48], [4.49, 0.51, 34.52], [3.12, 2.44, 34.45], [1.82, 2.44, 32.44], [0.45, 0.51, 32.54], [4.64, 0.53, 30.52], [3.32, 2.46, 30.5], [2.77, 2.45, 53.61], [4.88, 4.38, 53.57], [1.82, 6.31, 52.4], [0.48, 0.51, 52.41], [4.51, 4.37, 50.42], [3.14, 6.3, 50.42], [1.84, 6.3, 48.43], [0.48, 4.37, 48.43], [4.51, 4.37, 46.44], [3.15, 6.3, 46.44], [1.84, 6.3, 44.45], [0.48, 4.37, 44.45], [4.51, 4.37, 42.46], [3.15, 6.3, 42.46], [1.84, 6.3, 40.47], [0.48, 4.37, 40.47], [4.51, 4.37, 38.48], [3.15, 6.3, 38.48], [1.84, 6.3, 36.48], [0.48, 4.37, 36.48], [4.49, 4.37, 34.52], [3.13, 6.3, 34.46], [1.82, 6.3, 32.45], [0.45, 4.37, 32.54], [4.65, 4.39, 30.51], [3.31, 6.32, 30.51], [2.77, 6.31, 53.61], [4.88, 0.52, 53.57]], "relaxed_positions_A": [[4.66, 6.99, 6.87], [3.1, 1.36, 7.14], [4.44, 3.32, 7.33], [1.51, 3.15, 7.16], [2.91, 5.23, 7.39], [0.36, 3.57, 7.72], [0.14, 7.44, 7.84], [1.49, 7.33, 7.96], [4.73, 0.46, 8.85], [0.6, 4.43, 8.87], [3.78, 5.24, 9.7], [5.13, 5.14, 9.82], [4.94, 1.27, 9.99], [2.41, 7.31, 10.42], [3.79, 1.73, 10.55], [0.82, 1.46, 10.56], [2.19, 3.53, 10.76], [0.54, 5.65, 10.85], [3.18, 7.28, 12.77], [4.85, 1.72, 12.87], [3.49, 3.8, 13.02], [1.13, 3.5, 13.1], [5.09, 5.65, 13.2], [2.3, 3.96, 13.64], [2.42, 0.1, 13.77], [1.07, 0.01, 13.91], [3.22, 0.87, 14.69], [2.12, 4.72, 14.82], [4.26, 5.58, 15.61], [2.92, 5.49, 15.75], [3.04, 1.63, 15.88], [0.24, 7.67, 16.31], [4.2, 2.08, 16.42], [1.85, 1.79, 16.49], [0.48, 3.87, 16.65], [2.16, 6.03, 16.74], [4.83, 7.64, 18.68], [3.15, 2.08, 18.77], [4.52, 4.15, 18.92], [1.54, 3.86, 19.0], [2.91, 6.0, 19.1], [0.37, 4.31, 19.54], [0.25, 0.46, 19.67], [1.6, 0.37, 19.81], [4.78, 1.22, 20.59], [0.55, 5.08, 20.72], [3.74, 5.93, 21.51], [5.09, 5.84, 21.65], [4.96, 1.99, 21.78], [2.43, 0.3, 22.22], [3.8, 2.44, 22.32], [0.82, 2.15, 22.4], [2.19, 4.23, 22.55], [0.51, 6.38, 22.64], [3.35, 0.48, 24.64], [4.91, 2.42, 24.73], [3.46, 4.46, 24.7], [1.13, 4.31, 25.1], [4.97, 6.34, 24.92], [2.37, 4.72, 25.44], [2.34, 0.85, 25.44], [1.05, 0.49, 25.3], [2.53, 1.73, 26.56], [2.44, 5.53, 26.62], [4.65, 6.13, 27.41], [3.35, 5.96, 27.66], [3.4, 2.13, 27.61], [0.91, 0.3, 28.02], [4.7, 2.3, 27.36], [2.64, 2.34, 28.76], [0.88, 4.12, 28.05], [2.59, 6.2, 28.8], [1.78, 2.42, 52.34], [0.43, 4.35, 52.35], [4.46, 0.49, 50.36], [3.09, 2.42, 50.36], [1.79, 2.42, 48.37], [0.43, 0.49, 48.37], [4.46, 0.48, 46.38], [3.1, 2.41, 46.38], [1.79, 2.41, 44.39], [0.43, 0.48, 44.39], [4.46, 0.48, 42.4], [3.1, 2.41, 42.4], [1.79, 2.41, 40.41], [0.43, 0.48, 40.41], [4.46, 0.48, 38.42], [3.1, 2.41, 38.42], [1.79, 2.41, 36.42], [0.43, 0.48, 36.42], [4.45, 0.49, 34.46], [3.09, 2.41, 34.41], [1.78, 2.41, 32.38], [0.42, 0.48, 32.5], [4.6, 0.5, 30.46], [3.28, 2.42, 30.49], [2.73, 2.42, 53.55], [4.83, 4.35, 53.51], [1.78, 6.28, 52.34], [0.43, 0.49, 52.35], [4.46, 4.35, 50.36], [3.09, 6.28, 50.36], [1.79, 6.28, 48.37], [0.43, 4.35, 48.37], [4.46, 4.34, 46.38], [3.1, 6.28, 46.38], [1.79, 6.28, 44.39], [0.43, 4.34, 44.39], [4.46, 4.34, 42.4], [3.1, 6.28, 42.4], [1.79, 6.28, 40.41], [0.43, 4.34, 40.41], [4.46, 4.34, 38.42], [3.1, 6.28, 38.42], [1.79, 6.28, 36.42], [0.43, 4.34, 36.42], [4.45, 4.34, 34.46], [3.09, 6.28, 34.41], [1.77, 6.27, 32.4], [0.43, 4.34, 32.5], [4.6, 4.37, 30.48], [3.26, 6.29, 30.51], [2.73, 6.29, 53.55], [4.83, 0.49, 53.51]], "largest_force_eV_per_A": 0.068}, "notes_on_the_results": {"warnings": ["Alone, the slab of SiGe has states deep in its gap, as a face that isn't fully reconstructed does. Its bare levels, the dipole and the work may therefore be far from a real surface's, and so may the line-up where the crystals hardly bond."]}, "run_times": ["structure search with the learned potential PET-MAD and D3 (124 atoms): 424 s on 16 vCPUs (AMD EPYC).", "r²SCAN+rVV10 potentials and edges of a bulk crystal in our DFT code, 2 runs (2 to 36 atoms): 3 to 8 s each on 16 vCPUs (AMD EPYC).", "HSE06 band edges of a bulk crystal in our DFT code (36 atoms): 28 s on 60 vCPUs (AMD EPYC).", "HSE06 band edges of a bulk crystal in our DFT code (2 atoms): 4 s on 16 vCPUs (AMD EPYC).", "r²SCAN+rVV10 relaxation of a slab in our DFT code (124 atoms): 442 s on 16 vCPUs (AMD EPYC).", "r²SCAN+rVV10 single point of a slab in our DFT code, 3 runs (52 to 124 atoms): 36 to 126 s each on 16 vCPUs (AMD EPYC).", "r²SCAN+rVV10 relaxation of a slab in our DFT code, 2 runs (52 to 72 atoms): 38 to 47 s each on 16 vCPUs (AMD EPYC, Intel Xeon)."]}